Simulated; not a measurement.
{"material": "Pnma LaInO₃(110) on P6₃/mmc LiNbO₂(0001)", "family": "junctions of semiconductors and insulators", "design": {"substrate": "LiNbO2", "film": "LaInO3", "fit": 1}, "method": "One abrupt interface between two stoichiometric slabs in vacuum, at 0 K, with the film strained to the substrate. Indices are on the axes of each space group's standard setting. Each crystal was relaxed beforehand in r²SCAN+rVV10 in VASP. The learned potential PET-MAD ranked its faces and endings, and with D3 chose the arrangement, and but for magnetic metals and some other magnets set the film's thinning and inner displacements and each slab's far face, which DFT holds as they are. r²SCAN+rVV10 in our DFT code (PAW, 480 eV, dipole correction) relaxed up to 6 Å on each side of the interface, and the same atoms of each slab alone, for up to three pairs of endings. The values are those of the pair with the highest work of separation less the cost of its two cuts, which is the potential's less what the bare slabs gain in DFT. Band edges are those of the unstrained bulk crystals in HSE06, plus any spin–orbit shift from r²SCAN in VASP, lined up by the atoms' potentials in each slab's middle, and followed to the interface along any field there.", "check_against_measurements": {"summary": "The valence offsets were compared with published measurements on 103 pairs, whatever face was measured, and the conduction offsets on 40, many of them derived from measured gaps. They were 0.91 and 0.93 eV off (root mean square). Half of the valence offsets were within 0.38 eV, but 19 missed by over 1 eV, and the worst by 3.9 eV. Sorted afterwards, those with a face that is said to be made neutral by a partly filled plane, or with a warning of a field, did no better than predicting no change, and those with a gap of over 6 eV were about 1.2 eV off. The work and the dipole are unchecked. About a fifth of the library was added after this comparison: most of its magnets, ordered alloys and semimetals, every crystal of over 24 atoms, and those with Pr, Nd or a noble gas.", "properties": {"valence offset": {"bar": "missed, with a mean error in a change of 0.92 eV, against a bar of 0.35 and 1.76 for predicting no change", "least_change_taken_as_resolved": "0.95 eV"}, "conduction offset": {"bar": "missed, with a mean error in a change of 0.70 eV, against a bar of 0.35 and 1.42 for predicting no change", "least_change_taken_as_resolved": "0.95 eV"}}}, "warnings": ["Nothing tests how far the two crystals would react in time, or whether this interface could be grown. Other faces, endings or oxygen contents can give very different values."], "caution": "Some of these results are doubtful; see the notes after them.", "substrate": {"formula": "LiNbO2", "space_group": "P6_3/mmc", "lattice_lengths_A": [2.896, 2.896, 10.366], "face": "(0001)", "cells_in_the_ending": 2, "outer_planes_before_relaxing": "Li, O₂ at 1.3 Å, Nb₂ at 2.6 Å", "on_the_relaxed_bare_face": "each element's outermost atom lies at a depth of 0.0 Å for Li, 0.9 Å for O and 2.2 Å for Nb", "hse06_gap_eV": 2.36, "r2scan_rvv10_gap_without_spin_orbit_coupling_eV": 1.85, "spin_orbit_coupling_included": true, "bare_ionisation_energy_eV": 1.78, "bare_electron_affinity_eV": -0.58}, "film": {"formula": "LaInO3", "space_group": "Pnma", "lattice_lengths_A": [5.941, 8.227, 5.723], "face": "(110)", "cells_in_the_ending": 1, "outer_planes_before_relaxing": "La, O₂ at 0.4 Å, O at 0.8 Å, In₂ at 1.5 Å (the cut goes through a plane of LaO₄, and leaves it partly filled, with O₂)", "on_the_relaxed_bare_face": "each element's outermost atom lies at a depth of 0.0 Å for La, 0.0 Å for O and 1.2 Å for In", "note": "The lattice lengths are the unstrained crystal's, and the bare levels the strained film's.", "hse06_gap_eV": 4.35, "r2scan_rvv10_gap_without_spin_orbit_coupling_eV": 3.51, "spin_orbit_coupling_included": true, "bare_ionisation_energy_eV": 5.95, "bare_electron_affinity_eV": 1.6}, "fit": "1 cell of LaInO₃(110) on 8 of LiNbO₂(0001), with [001] along [11-20], in 58.1 Å² and 208 atoms; the film is strained by +1.2% and −1.1% in the plane and −0.1% along its normal", "values": {"valence_offset_eV": -2.53, "conduction_offset_eV": -0.54, "work_of_separation_J_per_m2": 1.35, "shortest_distance_across_A": 1.86, "interface_dipole_eV": 1.64, "alignment": "staggered (type II), with the lower conduction edge in LaInO₃ and the higher valence edge in LiNbO₂"}, "standard_errors": {}, "definitions": {"valence_offset_eV": "The film's valence edge less the substrate's.", "conduction_offset_eV": "The film's conduction edge less the substrate's.", "work_of_separation_J_per_m2": "The energy to part the interface into two relaxed slabs, with the film still strained.", "shortest_distance_across_A": "The shortest distance between an atom of the substrate and one of the film.", "interface_dipole_eV": "How far joining raises the film's levels against the substrate's, from where a common vacuum level puts them."}, "search": ["the learned potential PET-MAD, with D3's dispersion, relaxed 64 placings of 2 pairs of endings, and has a work of separation of 1.70 J/m² for this one", "LiNbO₂(0001) is made neutral by a partly filled outer plane, and ends, before relaxing and in 2 cells of its face, in Li, O₂ at 1.3 Å, Nb₂ at 2.6 Å", "LaInO₃ ends, before relaxing and in one cell of its face, in La, O₂ at 0.4 Å, O at 0.8 Å, In₂ at 1.5 Å (the cut goes through a plane of LaO₄, and leaves it partly filled, with O₂)"], "other_endings": ["in the same DFT with LaInO₃ ending in O₂, LaO at 0.6 Å, In₂ at 1.4 Å, LaO at 2.2 Å (the cut goes through a plane of LaO₃, and leaves it partly filled, with O₂), which ranks 0.21 J/m² behind: valence offset −2.10 eV, conduction offset −0.11 eV, dipole +3.04 eV and work of separation 1.17 J/m², with a bare ionisation energy of 6.92 eV for LaInO₃ and O–Li nearest across (its joined cell's furthest atom, of Li, moved 2.98 Å; less sure, for next to no gap in the joined cell, states deep in a bare slab's gap and a rearranged joined cell)"], "bonding": "shortest distance across 1.86 Å (O–Li, the film's atom first); contacts within 1.17 times their covalent radii and 0.7 Å of both atoms' shortest: O–Li 8.6 per nm² at 1.86–2.11 Å, La–O 3.4 per nm² at 2.65–2.75 Å", "structure": {"cell_A": [[-5.792, 0.0, 0.0], [0.0, -10.033, 0.0], [0.0, 0.0, 53.76]], "symbols": "Li O O Nb Nb O O Li Li O O Nb Nb O O Li Li O O Nb Nb O O Li Li O O Nb Nb O O Li Li O O Nb Nb O O Li Li O O Nb Nb O O Li Li O O Nb Nb O O Li Li O O Nb Nb O O Li Li O O Nb Nb O O Li Li O O Nb Nb O O Li Li O O Nb Nb O O Li Li O O Nb Nb O O Li Li O O Nb Nb O O Li Li O O Nb Nb O O Li Li O O Nb Nb O O Li Li O O Nb Nb O O Li La O O O In In O La O O O O La O In In O La O O O O La O In In O La O O O O La O In In O La O O O O La O In In O La O O O O La O In In O La O O O O La O In In O La O O O O La O In In O O O La", "substrate_atoms": 128, "positions_from_the_learned_potential_A": [[-1.4, -7.5, 6.62], [-2.87, -6.67, 7.45], [-4.36, -9.21, 7.52], [-4.35, -5.86, 8.78], [-5.78, -8.36, 8.84], [-2.91, -6.7, 10.11], [-4.33, -9.19, 10.15], [-1.45, -7.53, 11.39], [-4.33, -7.52, 11.38], [-4.34, -5.85, 12.65], [-5.79, -8.36, 12.65], [-2.9, -6.69, 13.98], [-4.34, -9.2, 13.98], [-4.34, -5.85, 15.3], [-5.79, -8.36, 15.3], [-1.45, -7.52, 16.57], [-4.34, -7.52, 16.57], [-2.9, -6.69, 17.84], [-4.34, -9.2, 17.84], [-4.34, -5.85, 19.16], [-5.79, -8.36, 19.16], [-2.9, -6.69, 20.48], [-4.34, -9.2, 20.48], [-1.45, -7.54, 21.77], [-4.34, -7.52, 21.76], [-4.34, -5.86, 22.99], [-0.02, -8.36, 23.01], [-2.89, -6.69, 24.32], [-4.35, -9.19, 24.32], [-4.33, -5.86, 25.59], [-5.78, -8.34, 25.6], [-4.6, -7.55, 26.86], [-2.85, -4.99, 6.62], [-4.31, -4.16, 7.45], [-0.02, -6.7, 7.52], [-0.01, -3.35, 8.78], [-1.44, -5.85, 8.84], [-4.36, -4.19, 10.11], [-5.78, -6.68, 10.15], [-2.9, -5.02, 11.39], [-5.78, -5.01, 11.38], [-5.79, -3.34, 12.65], [-1.45, -5.85, 12.65], [-4.34, -4.18, 13.98], [-5.79, -6.69, 13.98], [-5.79, -3.34, 15.3], [-1.45, -5.85, 15.3], [-2.9, -5.02, 16.57], [-5.79, -5.02, 16.57], [-4.34, -4.18, 17.84], [-5.79, -6.69, 17.84], [-5.79, -3.34, 19.16], [-1.45, -5.85, 19.16], [-4.34, -4.18, 20.48], [-5.79, -6.69, 20.48], [-2.9, -5.02, 21.75], [-5.79, -5.01, 21.75], [-5.78, -3.34, 22.99], [-1.45, -5.86, 22.98], [-4.33, -4.18, 24.32], [-0.01, -6.69, 24.32], [-0.01, -3.36, 25.58], [-1.45, -5.83, 25.61], [-0.12, -4.86, 26.88], [-5.75, -10.01, 6.62], [-1.42, -9.18, 7.45], [-2.92, -1.68, 7.52], [-2.91, -8.37, 8.78], [-4.33, -0.83, 8.84], [-1.46, -9.2, 10.11], [-2.88, -1.66, 10.15], [-5.79, -0.01, 11.39], [-2.88, -10.03, 11.38], [-2.9, -8.36, 12.65], [-4.34, -0.84, 12.65], [-1.45, -9.2, 13.98], [-2.9, -1.67, 13.98], [-2.9, -8.36, 15.3], [-4.34, -0.84, 15.3], [0.0, 0.0, 16.57], [-2.9, -0.0, 16.57], [-1.45, -9.2, 17.84], [-2.9, -1.67, 17.84], [-2.9, -8.36, 19.16], [-4.34, -0.84, 19.16], [-1.45, -9.2, 20.48], [-2.9, -1.67, 20.48], [-0.01, -10.03, 21.78], [-2.89, -10.03, 21.78], [-2.89, -8.37, 23.02], [-4.35, -0.83, 23.0], [-1.45, -9.2, 24.38], [-2.9, -1.67, 24.34], [-2.94, -8.35, 25.62], [-4.33, -0.81, 25.59], [-3.49, -9.85, 27.19], [-4.3, -2.49, 6.62], [-5.76, -1.66, 7.45], [-1.47, -4.19, 7.52], [-1.46, -0.84, 8.78], [-2.88, -3.34, 8.84], [-0.01, -1.68, 10.11], [-1.43, -4.17, 10.15], [-4.34, -2.51, 11.39], [-1.44, -2.5, 11.38], [-1.45, -0.84, 12.65], [-2.9, -3.34, 12.65], [-5.79, -1.67, 13.98], [-1.45, -4.18, 13.98], [-1.45, -0.84, 15.3], [-2.9, -3.34, 15.3], [-4.34, -2.51, 16.57], [-1.45, -2.51, 16.57], [-5.79, -1.67, 17.84], [-1.45, -4.18, 17.84], [-1.45, -0.84, 19.16], [-2.9, -3.34, 19.16], [-5.79, -1.67, 20.48], [-1.45, -4.18, 20.48], [-4.35, -2.5, 21.77], [-1.44, -2.5, 21.76], [-1.44, -0.82, 23.03], [-2.9, -3.34, 22.98], [-5.79, -1.66, 24.35], [-1.45, -4.18, 24.29], [-1.46, -0.87, 25.61], [-2.88, -3.36, 25.57], [-1.43, -2.61, 26.81], [-0.14, -6.99, 47.14], [-4.96, -9.09, 47.02], [-2.39, -7.2, 46.93], [-0.84, -4.81, 46.58], [-2.75, -5.39, 45.87], [-5.76, -0.43, 45.83], [-4.65, -6.5, 45.28], [-3.12, -8.55, 45.06], [-3.56, -3.71, 45.0], [-0.99, -1.83, 44.77], [-4.08, -0.65, 44.58], [-0.78, -8.91, 44.6], [-0.03, -4.04, 44.54], [-1.81, -6.18, 44.14], [-0.04, -7.19, 43.5], [-2.87, -2.15, 43.69], [-4.07, -8.23, 42.89], [-5.72, -0.38, 42.58], [-5.15, -5.39, 42.56], [-1.73, -3.56, 42.46], [-4.6, -2.48, 42.33], [-2.24, -0.69, 42.16], [-2.84, -5.67, 42.09], [-1.14, -7.85, 41.79], [-2.9, -8.9, 41.18], [-0.0, -3.88, 41.18], [-4.66, -9.98, 40.51], [-2.99, -2.05, 40.22], [-3.55, -7.09, 40.19], [-1.15, -5.31, 40.02], [-4.04, -4.17, 39.93], [-0.65, -2.39, 39.76], [-0.09, -7.43, 39.73], [-1.76, -9.54, 39.44], [-0.0, -0.58, 38.77], [-2.9, -5.6, 38.77], [-4.04, -1.66, 38.1], [-5.71, -3.78, 37.82], [-5.14, -8.81, 37.79], [-1.75, -7.03, 37.61], [-4.65, -5.89, 37.53], [-2.25, -4.11, 37.35], [-2.81, -9.15, 37.32], [-1.15, -1.22, 37.03], [-2.9, -2.3, 36.36], [-0.0, -7.32, 36.37], [-4.66, -3.38, 35.7], [-2.99, -5.49, 35.41], [-3.55, -0.5, 35.38], [-1.15, -8.75, 35.21], [-4.04, -7.61, 35.12], [-0.65, -5.83, 34.94], [-0.09, -0.83, 34.92], [-1.76, -2.95, 34.63], [-0.0, -4.02, 33.96], [-2.9, -9.04, 33.96], [-4.01, -5.06, 33.26], [-5.73, -7.25, 33.03], [-5.14, -2.24, 33.01], [-1.71, -0.43, 32.86], [-4.69, -9.34, 32.79], [-2.24, -7.55, 32.56], [-2.8, -2.53, 32.47], [-1.13, -4.74, 32.22], [-2.87, -5.75, 31.57], [-5.78, -0.76, 31.52], [-4.59, -6.86, 30.98], [-2.97, -8.97, 30.62], [-3.46, -4.15, 30.12], [-1.19, -2.26, 30.58], [-3.85, -1.12, 30.73], [-0.71, -9.25, 30.23], [-0.09, -4.29, 30.09], [-1.68, -6.49, 29.83], [-5.67, -7.61, 29.34], [-2.81, -2.15, 29.1], [-3.92, -8.45, 28.43], [-5.15, -5.95, 28.17], [-1.3, -3.94, 28.11], [-2.84, -5.61, 28.05]], "relaxed_positions_A": [[-1.4, -7.5, 6.62], [-2.87, -6.67, 7.45], [-4.36, -9.21, 7.52], [-4.35, -5.86, 8.78], [-5.78, -8.36, 8.84], [-2.91, -6.7, 10.11], [-4.33, -9.19, 10.15], [-1.45, -7.53, 11.39], [-4.33, -7.52, 11.38], [-4.34, -5.85, 12.65], [-5.79, -8.36, 12.65], [-2.9, -6.69, 13.98], [-4.34, -9.2, 13.98], [-4.34, -5.85, 15.3], [-5.79, -8.36, 15.3], [-1.45, -7.52, 16.57], [-4.34, -7.52, 16.57], [-2.9, -6.69, 17.84], [-4.34, -9.2, 17.84], [-4.34, -5.85, 19.16], [-5.79, -8.36, 19.16], [-2.9, -6.69, 20.48], [-4.34, -9.2, 20.48], [-1.45, -7.53, 21.77], [-4.35, -7.52, 21.76], [-4.35, -5.85, 23.03], [-0.02, -8.36, 23.03], [-2.9, -6.69, 24.35], [-4.36, -9.19, 24.33], [-4.33, -5.87, 25.64], [-5.79, -8.34, 25.61], [-4.6, -7.57, 26.78], [-2.85, -4.99, 6.62], [-4.31, -4.16, 7.45], [-0.02, -6.7, 7.52], [-0.01, -3.35, 8.78], [-1.44, -5.85, 8.84], [-4.36, -4.19, 10.11], [-5.78, -6.68, 10.15], [-2.9, -5.02, 11.39], [-5.78, -5.01, 11.38], [-5.79, -3.34, 12.65], [-1.45, -5.85, 12.65], [-4.34, -4.18, 13.98], [-5.79, -6.69, 13.98], [-5.79, -3.34, 15.3], [-1.45, -5.85, 15.3], [-2.9, -5.02, 16.57], [-5.79, -5.02, 16.57], [-4.34, -4.18, 17.84], [-5.79, -6.69, 17.84], [-5.79, -3.34, 19.16], [-1.45, -5.85, 19.16], [-4.34, -4.18, 20.48], [-5.79, -6.69, 20.48], [-2.9, -5.01, 21.76], [-5.79, -5.01, 21.76], [-5.79, -3.33, 23.03], [-1.45, -5.86, 23.02], [-4.34, -4.17, 24.35], [-0.01, -6.69, 24.34], [-0.01, -3.36, 25.62], [-1.45, -5.83, 25.66], [-0.09, -4.84, 26.85], [-5.75, -10.01, 6.62], [-1.42, -9.18, 7.45], [-2.92, -1.68, 7.52], [-2.91, -8.37, 8.78], [-4.33, -0.83, 8.84], [-1.46, -9.2, 10.11], [-2.88, -1.66, 10.15], [-5.79, -0.01, 11.39], [-2.88, -10.03, 11.38], [-2.9, -8.36, 12.65], [-4.34, -0.84, 12.65], [-1.45, -9.2, 13.98], [-2.9, -1.67, 13.98], [-2.9, -8.36, 15.3], [-4.34, -0.84, 15.3], [0.0, 0.0, 16.57], [-2.9, 0.0, 16.57], [-1.45, -9.2, 17.84], [-2.9, -1.67, 17.84], [-2.9, -8.36, 19.16], [-4.34, -0.84, 19.16], [-1.45, -9.2, 20.48], [-2.9, -1.67, 20.48], [-0.01, -10.03, 21.77], [-2.89, -10.03, 21.77], [-2.89, -8.36, 23.03], [-4.35, -0.83, 23.03], [-1.46, -9.2, 24.39], [-2.9, -1.66, 24.35], [-2.95, -8.35, 25.64], [-4.32, -0.8, 25.61], [-3.42, -9.73, 27.04], [-4.3, -2.49, 6.62], [-5.76, -1.66, 7.45], [-1.47, -4.19, 7.52], [-1.46, -0.84, 8.78], [-2.88, -3.34, 8.84], [-0.01, -1.68, 10.11], [-1.43, -4.17, 10.15], [-4.34, -2.51, 11.39], [-1.44, -2.5, 11.38], [-1.45, -0.84, 12.65], [-2.9, -3.34, 12.65], [-5.79, -1.67, 13.98], [-1.45, -4.18, 13.98], [-1.45, -0.84, 15.3], [-2.9, -3.34, 15.3], [-4.34, -2.51, 16.57], [-1.45, -2.51, 16.57], [-5.79, -1.67, 17.84], [-1.45, -4.18, 17.84], [-1.45, -0.84, 19.16], [-2.9, -3.34, 19.16], [-5.79, -1.67, 20.48], [-1.45, -4.18, 20.48], [-4.35, -2.5, 21.77], [-1.45, -2.5, 21.77], [-1.45, -0.82, 23.05], [-2.9, -3.34, 23.02], [-5.79, -1.66, 24.37], [-1.46, -4.18, 24.32], [-1.47, -0.87, 25.65], [-2.88, -3.34, 25.61], [-1.38, -2.58, 26.73], [-0.05, -7.07, 47.13], [-4.87, -9.16, 47.0], [-2.3, -7.27, 46.91], [-0.75, -4.88, 46.56], [-2.66, -5.46, 45.86], [-5.67, -0.51, 45.81], [-4.56, -6.58, 45.26], [-3.03, -8.63, 45.05], [-3.47, -3.79, 44.98], [-0.9, -1.9, 44.76], [-3.99, -0.73, 44.57], [-0.69, -8.99, 44.59], [0.06, -4.11, 44.53], [-1.72, -6.25, 44.12], [0.05, -7.27, 43.48], [-2.78, -2.23, 43.67], [-3.98, -8.31, 42.87], [-5.63, -0.45, 42.57], [-5.06, -5.47, 42.55], [-1.64, -3.64, 42.44], [-4.51, -2.55, 42.31], [-2.16, -0.76, 42.15], [-2.75, -5.75, 42.07], [-1.05, -7.92, 41.78], [-2.81, -8.97, 41.16], [0.09, -3.96, 41.16], [-4.57, -10.05, 40.5], [-2.9, -2.13, 40.21], [-3.46, -7.17, 40.18], [-1.06, -5.39, 40.01], [-3.96, -4.25, 39.92], [-0.56, -2.47, 39.74], [-0.0, -7.5, 39.71], [-1.67, -9.62, 39.43], [0.09, -0.66, 38.76], [-2.81, -5.68, 38.76], [-3.95, -1.74, 38.09], [-5.62, -3.85, 37.8], [-5.05, -8.89, 37.77], [-1.66, -7.11, 37.6], [-4.56, -5.97, 37.51], [-2.16, -4.19, 37.33], [-2.72, -9.23, 37.31], [-1.06, -1.3, 37.02], [-2.81, -2.38, 36.35], [0.09, -7.4, 36.35], [-4.57, -3.46, 35.68], [-2.9, -5.57, 35.39], [-3.46, -0.57, 35.37], [-1.06, -8.83, 35.19], [-3.96, -7.69, 35.11], [-0.56, -5.9, 34.93], [-0.0, -0.91, 34.9], [-1.67, -3.02, 34.61], [0.09, -4.1, 33.95], [-2.81, -9.12, 33.94], [-3.94, -5.12, 33.25], [-5.65, -7.34, 33.03], [-5.06, -2.32, 32.95], [-1.61, -0.5, 32.84], [-4.56, -9.43, 32.71], [-2.16, -7.63, 32.53], [-2.72, -2.59, 32.52], [-1.08, -4.8, 32.23], [-2.81, -5.83, 31.57], [-5.7, -0.82, 31.47], [-4.56, -6.9, 30.97], [-2.9, -9.0, 30.58], [-3.44, -4.19, 30.21], [-1.12, -2.33, 30.59], [-3.78, -1.18, 30.54], [-0.65, -9.32, 30.17], [-0.03, -4.39, 30.14], [-1.66, -6.54, 29.78], [-5.62, -7.64, 29.3], [-2.7, -2.41, 29.19], [-3.85, -8.38, 28.38], [-5.14, -5.86, 28.22], [-1.41, -3.84, 28.15], [-2.82, -5.72, 27.94]], "largest_force_eV_per_A": 0.05}, "notes_on_the_results": {"warnings": ["Alone, the slab of LiNbO₂ has states deep in its gap, as a face that isn't fully reconstructed does. Its bare levels, the dipole and the work may therefore be far from a real surface's, and so may the line-up where the crystals hardly bond.", "LaInO₃'s bare levels, and so the dipole, are those of its partly filled plane, and may be far from a real surface's. So may the line-up, where the crystals hardly bond."]}, "run_times": ["structure search with the learned potential PET-MAD and D3 (208 atoms): 653 s on 16 vCPUs (AMD EPYC).", "r²SCAN+rVV10 potentials and edges of a bulk crystal in our DFT code, 2 runs (8 to 20 atoms): 8 to 13 s each on 16 vCPUs (AMD EPYC).", "HSE06 band edges of a bulk crystal in our DFT code (8 atoms): 5 s on 16 vCPUs (AMD EPYC).", "HSE06 band edges of a bulk crystal in our DFT code (20 atoms): 16 s on 60 vCPUs (AMD EPYC).", "r²SCAN+rVV10 relaxation of a slab in our DFT code, 4 runs (80 to 208 atoms): 125 to 1,666 s each on 16 vCPUs (Intel Xeon).", "r²SCAN+rVV10 single point of a slab in our DFT code, 4 runs (80 to 208 atoms): 57 to 230 s each on 16 vCPUs (AMD EPYC, Intel Xeon).", "r²SCAN+rVV10 relaxation of a slab in our DFT code (128 atoms): 331 s on 16 vCPUs (AMD EPYC).", "r²SCAN+rVV10 single point of a slab in our DFT code (128 atoms): 157 s on 16 vCPUs (Intel Xeon)."]}